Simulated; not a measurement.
{"material": "R-3m RbErO₂(10-11) on Pm-3m CsPbCl₃(110)", "family": "junctions of semiconductors and insulators", "design": {"substrate": "CsPbCl3", "film": "RbErO2", "fit": 1}, "method": "One abrupt interface between two stoichiometric slabs in vacuum, at 0 K, with the film strained to the substrate. Indices are on the axes of each space group's standard setting. Each crystal was relaxed beforehand in r²SCAN+rVV10 in VASP. The learned potential PET-MAD ranked its faces and endings, and with D3 chose the arrangement, and but for magnetic metals and some other magnets set the film's thinning and inner displacements and each slab's far face, which DFT holds as they are. r²SCAN+rVV10 in our DFT code (PAW, 480 eV, dipole correction) relaxed up to 6 Å on each side of the interface, and the same atoms of each slab alone, for up to three pairs of endings. The values are those of the pair with the highest work of separation less the cost of its two cuts, which is the potential's less what the bare slabs gain in DFT. Band edges are those of the unstrained bulk crystals in HSE06, plus any spin–orbit shift, lined up by the atoms' potentials in each slab's middle, and followed to the interface along any field there. The spin–orbit shifts of CsPbCl₃ are HSE06's own, on that build. They're how far the whole zone's edges move, against the mean potential, when the coupling is turned on. The spin–orbit shifts of RbErO₂ are from r²SCAN in VASP.", "check_against_measurements": {"summary": "The valence offsets were compared with published measurements on 103 pairs, whatever face was measured, and the conduction offsets on 40, many of them derived from measured gaps. They were 0.91 and 0.93 eV off (root mean square). Half of the valence offsets were within 0.38 eV, but 19 missed by over 1 eV, and the worst by 3.9 eV. Sorted afterwards, those with a face that is said to be made neutral by a partly filled plane, or with a warning of a field, did no better than predicting no change, and those with a gap of over 6 eV were about 1.2 eV off. The work and the dipole are unchecked. About a fifth of the library was added after this comparison: most of its magnets, ordered alloys and semimetals, every crystal of over 24 atoms, and those with Pr, Nd or a noble gas.", "properties": {"valence offset": {"bar": "missed, with a mean error in a change of 0.92 eV, against a bar of 0.35 and 1.76 for predicting no change", "least_change_taken_as_resolved": "0.95 eV"}, "conduction offset": {"bar": "missed, with a mean error in a change of 0.70 eV, against a bar of 0.35 and 1.42 for predicting no change", "least_change_taken_as_resolved": "0.95 eV"}}}, "known_limit": "Where our DFT code holds a lanthanide's 4f shell in the core, it uses pslibrary's PAW files with an added f projector. That projector was set by agreement with VASP, so a repeat in VASP isn't wholly independent. Our DFT code often warns that a k-mesh, which is shifted off Γ, lacks the crystal's symmetry. For 107 bulk crystals with that warning, the HSE06 gaps were within 0.1 eV of VASP's. Its effect on the slabs is untested.", "warnings": ["The 4f electrons of Er are held in the core, as for a trivalent atom, by pslibrary's PAW files with an added f projector that was set by agreement with VASP.", "Nothing tests how far the two crystals would react in time, or whether this interface could be grown. Other faces, endings or oxygen contents can give very different values."], "caution": "Some of these results are doubtful; see the notes after them.", "substrate": {"formula": "CsPbCl3", "space_group": "Pm-3m", "lattice_lengths_A": [5.625, 5.625, 5.625], "face": "(110)", "cells_in_the_ending": 1, "outer_planes_before_relaxing": "Cl, CsPbCl at 2.0 Å (the cut goes through a plane of Cl₂, and leaves it partly filled, with Cl)", "on_the_relaxed_bare_face": "each element's outermost atom lies at a depth of 0.0 Å for Cl, 1.1 Å for Pb and 1.6 Å for Cs", "hse06_gap_eV": 1.34, "r2scan_rvv10_gap_without_spin_orbit_coupling_eV": 2.31, "spin_orbit_coupling_included": true, "bare_ionisation_energy_eV": 5.44, "bare_electron_affinity_eV": 4.1}, "film": {"formula": "RbErO2", "space_group": "R-3m", "lattice_lengths_A": [3.425, 3.425, 19.4], "face": "(10-11)", "cells_in_the_ending": 2, "outer_planes_before_relaxing": "Rb, O₂ at 0.7 Å, Er₂ at 1.5 Å, O₂ at 2.3 Å", "on_the_relaxed_bare_face": "each element's outermost atom lies at a depth of 0.0 Å for Rb, 1.4 Å for O and 2.2 Å for Er", "note": "The lattice lengths are the unstrained crystal's, and the bare levels the strained film's.", "hse06_gap_eV": 5.09, "r2scan_rvv10_gap_without_spin_orbit_coupling_eV": 4.09, "spin_orbit_coupling_included": true, "bare_ionisation_energy_eV": 3.97, "bare_electron_affinity_eV": -1.12}, "fit": "4 cells of RbErO₂(10-11) on 2 of CsPbCl₃(110), with [2-31-1] along [1-10], in 89.5 Å² and 162 atoms; the film is strained by +4.5% and −4.4% in the plane and −0.3% along its normal", "values": {"valence_offset_eV": -0.79, "conduction_offset_eV": 2.96, "work_of_separation_J_per_m2": 0.85, "shortest_distance_across_A": 2.2, "interface_dipole_eV": -2.26, "alignment": "straddling (type I), with the lower conduction edge in CsPbCl₃ and the higher valence edge in CsPbCl₃"}, "standard_errors": {}, "definitions": {"valence_offset_eV": "The film's valence edge less the substrate's.", "conduction_offset_eV": "The film's conduction edge less the substrate's.", "work_of_separation_J_per_m2": "The energy to part the interface into two relaxed slabs, with the film still strained.", "shortest_distance_across_A": "The shortest distance between an atom of the substrate and one of the film.", "interface_dipole_eV": "How far joining raises the film's levels against the substrate's, from where a common vacuum level puts them."}, "search": ["the learned potential PET-MAD, with D3's dispersion, relaxed 32 placings, and has a work of separation of 0.83 J/m² for this one", "CsPbCl₃ ends, before relaxing and in one cell of its face, in Cl, CsPbCl at 2.0 Å (the cut goes through a plane of Cl₂, and leaves it partly filled, with Cl)", "RbErO₂(10-11) is made neutral by a partly filled outer plane, and ends, before relaxing and in 2 cells of its face, in Rb, O₂ at 0.7 Å, Er₂ at 1.5 Å, O₂ at 2.3 Å", "the potential has no spin, and was given Y in place of Er"], "other_endings": [], "bonding": "shortest distance across 2.20 Å (O–Pb, the film's atom first); contacts within 1.17 times their covalent radii and 0.7 Å of both atoms' shortest: O–Pb 3.4 per nm² at 2.20–2.25 Å, Er–Cl 3.4 per nm² at 2.77–2.84 Å, Rb–Cl 10.1 per nm² at 3.08–3.52 Å, Rb–Cs 2.2 per nm² at 3.52–3.62 Å", "structure": {"cell_A": [[0.0, 7.955, 0.0], [-11.25, 0.0, 0.0], [0.0, 0.0, 56.0]], "symbols": "Cl Cs Pb Cl Cl Cl Cs Pb Cl Cl Cl Cs Pb Cl Cl Cl Cs Pb Cl Cl Cl Cs Pb Cl Cl Cl Cs Pb Cl Cl Cl Cs Pb Cl Cl Cl Cs Pb Cl Cl Cl Cs Pb Cl Cl Cl Cs Pb Cl Cl Rb O O Er Er O O Rb Rb O O Er Er O O Rb Rb O O Er Er O O Rb Rb O O Er Er O O Rb Rb O O Er Er O O Rb Rb O O Er Er O O Rb Rb O O Er Er O O Rb Rb O O Er Er O O Rb Rb O O Er Er O O Rb Rb O O Er Er O O Rb Rb O O Er Er O O Rb Rb O O Er Er O O Rb Rb O O Er Er O O Rb Rb O O Er Er O O Rb", "substrate_atoms": 50, "positions_from_the_learned_potential_A": [[-2.82, 6.74, 7.4], [-5.63, 0.03, 9.0], [-2.82, 4.31, 8.49], [-5.63, 4.16, 8.92], [-2.82, 1.85, 10.41], [-2.81, 5.55, 10.87], [-5.63, 3.98, 12.55], [-2.81, 0.0, 12.55], [-5.63, 0.0, 12.55], [-2.81, 5.97, 14.54], [-2.81, 1.99, 14.54], [-5.63, 0.0, 16.53], [-2.81, 3.98, 16.53], [-5.63, 3.98, 16.53], [-2.81, 1.99, 18.52], [-2.81, 5.97, 18.52], [-5.63, 3.98, 20.51], [-2.81, 0.0, 20.51], [-5.63, 0.0, 20.51], [-2.75, 5.48, 22.12], [-2.85, 0.88, 23.59], [-5.64, 6.61, 23.55], [-3.09, 3.35, 25.1], [-5.67, 3.29, 24.1], [-3.83, 6.03, 26.33], [-8.45, 6.74, 7.4], [-0.0, 0.03, 9.0], [-8.45, 4.31, 8.49], [-0.0, 4.16, 8.92], [-8.45, 1.85, 10.41], [-8.44, 5.55, 10.87], [0.0, 3.98, 12.55], [-8.44, 0.0, 12.55], [0.0, 0.0, 12.55], [-8.44, 5.97, 14.54], [-8.44, 1.99, 14.54], [0.0, 0.0, 16.53], [-8.44, 3.98, 16.53], [0.0, 3.98, 16.53], [-8.44, 1.99, 18.52], [-8.44, 5.97, 18.52], [0.0, 3.98, 20.51], [-8.44, 0.0, 20.51], [0.0, 0.0, 20.51], [-9.03, 6.52, 23.09], [-8.39, 2.49, 21.89], [-10.7, 1.54, 23.83], [-8.3, 4.48, 26.03], [-0.3, 3.71, 26.32], [-8.68, 1.55, 26.4], [-1.46, 0.25, 48.6], [-0.82, 6.23, 46.93], [-9.17, 4.16, 46.93], [-5.56, 0.4, 46.05], [-8.43, 2.3, 45.98], [-10.65, 2.27, 45.29], [-7.77, 0.26, 45.27], [-10.57, 7.55, 44.94], [-7.77, 5.57, 44.88], [-10.78, 4.93, 43.96], [-2.37, 6.89, 43.94], [-10.16, 2.85, 43.14], [-7.33, 0.86, 43.14], [-9.48, 0.84, 42.34], [-6.67, 6.81, 42.33], [-9.56, 6.12, 41.65], [-1.12, 0.15, 41.65], [-9.65, 3.52, 40.98], [-1.21, 5.51, 40.98], [-9.0, 1.47, 40.18], [-6.19, 7.44, 40.18], [-8.35, 7.38, 39.38], [-11.17, 1.42, 39.38], [-8.44, 4.78, 38.72], [-0.0, 6.77, 38.72], [-8.53, 2.18, 38.06], [-5.72, 0.19, 38.06], [-7.88, 0.14, 37.26], [-10.7, 2.13, 37.26], [-7.24, 6.05, 36.46], [-10.05, 0.08, 36.46], [-1.7, 7.43, 35.8], [-10.14, 5.44, 35.8], [-7.42, 0.85, 35.14], [-10.23, 2.84, 35.14], [-6.77, 6.76, 34.34], [-9.58, 0.79, 34.34], [-0.49, 0.74, 33.54], [-8.93, 6.7, 33.54], [-0.58, 6.09, 32.88], [-9.02, 4.1, 32.88], [-6.25, 7.41, 32.22], [-9.1, 1.44, 32.21], [-11.25, 1.41, 31.35], [-8.43, 7.41, 31.42], [-10.52, 7.36, 30.47], [-7.76, 5.35, 30.61], [-10.77, 4.77, 29.42], [-2.26, 6.75, 29.32], [-10.73, 2.06, 29.27], [-7.84, 0.09, 29.32], [-10.03, 0.11, 28.38], [-7.23, 6.08, 28.66], [-9.09, 6.02, 27.46], [-0.75, 0.21, 27.52], [-5.66, 1.02, 26.28], [-7.09, 4.22, 48.6], [-6.45, 2.25, 46.93], [-3.54, 0.19, 46.93], [-11.18, 4.38, 46.05], [-2.8, 6.28, 45.98], [-5.02, 6.25, 45.29], [-2.14, 4.24, 45.27], [-4.94, 3.58, 44.94], [-2.14, 1.59, 44.88], [-5.15, 0.95, 43.96], [-7.99, 2.91, 43.94], [-4.53, 6.83, 43.14], [-1.7, 4.84, 43.14], [-3.86, 4.82, 42.34], [-1.04, 2.83, 42.33], [-3.93, 2.14, 41.65], [-6.75, 4.13, 41.65], [-4.02, 7.49, 40.98], [-6.84, 1.53, 40.98], [-3.38, 5.45, 40.18], [-0.56, 3.46, 40.18], [-2.73, 3.41, 39.38], [-5.54, 5.39, 39.38], [-2.82, 0.81, 38.72], [-5.63, 2.8, 38.72], [-2.91, 6.16, 38.06], [-0.09, 4.17, 38.06], [-2.26, 4.12, 37.26], [-5.07, 6.1, 37.26], [-1.61, 2.07, 36.46], [-4.42, 4.06, 36.46], [-7.32, 3.45, 35.8], [-4.51, 1.46, 35.8], [-1.79, 4.82, 35.14], [-4.6, 6.81, 35.14], [-1.14, 2.78, 34.34], [-3.95, 4.77, 34.34], [-6.12, 4.71, 33.54], [-3.31, 2.72, 33.54], [-6.21, 2.11, 32.88], [-3.39, 0.13, 32.88], [-0.67, 3.41, 32.19], [-3.46, 5.4, 32.21], [-5.58, 5.38, 31.43], [-2.77, 3.41, 31.34], [-4.96, 3.39, 30.45], [-2.14, 1.39, 30.42], [-5.02, 0.76, 29.81], [-7.96, 2.76, 29.54], [-5.11, 6.08, 29.32], [-2.37, 4.04, 29.24], [-4.44, 4.17, 28.42], [-1.52, 2.09, 28.34], [-3.54, 2.51, 27.08], [-6.62, 4.22, 27.5], [-0.92, 6.61, 25.25]], "relaxed_positions_A": [[-2.82, 6.74, 7.4], [-5.63, 0.03, 9.0], [-2.82, 4.31, 8.49], [-5.63, 4.16, 8.92], [-2.82, 1.85, 10.41], [-2.81, 5.55, 10.87], [-5.63, 3.98, 12.55], [-2.81, 0.0, 12.55], [-5.63, 0.0, 12.55], [-2.81, 5.97, 14.54], [-2.81, 1.99, 14.54], [-5.63, 0.0, 16.53], [-2.81, 3.98, 16.53], [-5.63, 3.98, 16.53], [-2.81, 1.99, 18.52], [-2.81, 5.97, 18.52], [-5.63, 3.98, 20.51], [-2.81, 0.0, 20.51], [-5.63, 0.0, 20.51], [-2.75, 5.48, 22.1], [-2.83, 0.89, 23.54], [-5.61, 6.63, 23.56], [-3.08, 3.36, 25.14], [-5.66, 3.3, 24.1], [-3.82, 6.01, 26.34], [-8.45, 6.74, 7.4], [-0.0, 0.03, 9.0], [-8.45, 4.31, 8.49], [-0.0, 4.16, 8.92], [-8.45, 1.85, 10.41], [-8.44, 5.55, 10.87], [0.0, 3.98, 12.55], [-8.44, 0.0, 12.55], [0.0, 0.0, 12.55], [-8.44, 5.97, 14.54], [-8.44, 1.99, 14.54], [0.0, 0.0, 16.53], [-8.44, 3.98, 16.53], [0.0, 3.98, 16.53], [-8.44, 1.99, 18.52], [-8.44, 5.97, 18.52], [0.0, 3.98, 20.51], [-8.44, 0.0, 20.51], [0.0, 0.0, 20.51], [-8.99, 6.53, 23.07], [-8.39, 2.49, 21.88], [-10.69, 1.54, 23.86], [-8.28, 4.5, 26.05], [-0.33, 3.7, 26.35], [-8.69, 1.57, 26.44], [-1.46, 0.24, 48.48], [-0.82, 6.23, 46.8], [-9.17, 4.16, 46.81], [-5.56, 0.39, 45.93], [-8.43, 2.29, 45.86], [-10.65, 2.26, 45.17], [-7.77, 0.25, 45.15], [-10.57, 7.55, 44.82], [-7.77, 5.56, 44.75], [-10.78, 4.92, 43.84], [-2.37, 6.89, 43.82], [-10.16, 2.85, 43.02], [-7.33, 0.86, 43.01], [-9.48, 0.84, 42.21], [-6.67, 6.8, 42.21], [-9.56, 6.11, 41.52], [-1.12, 0.15, 41.52], [-9.65, 3.51, 40.86], [-1.21, 5.5, 40.86], [-9.0, 1.47, 40.06], [-6.19, 7.43, 40.06], [-8.35, 7.38, 39.26], [-11.17, 1.41, 39.26], [-8.44, 4.78, 38.6], [-0.0, 6.77, 38.6], [-8.53, 2.18, 37.94], [-5.72, 0.19, 37.94], [-7.88, 0.13, 37.14], [-10.7, 2.12, 37.14], [-7.24, 6.04, 36.34], [-10.05, 0.08, 36.34], [-1.7, 7.42, 35.68], [-10.14, 5.43, 35.68], [-7.42, 0.84, 35.02], [-10.23, 2.83, 35.02], [-6.77, 6.75, 34.22], [-9.58, 0.78, 34.22], [-0.49, 0.73, 33.42], [-8.93, 6.7, 33.42], [-0.58, 6.09, 32.76], [-9.02, 4.1, 32.76], [-6.26, 7.39, 32.13], [-9.11, 1.42, 32.12], [-11.25, 1.41, 31.29], [-8.44, 7.41, 31.35], [-10.51, 7.37, 30.42], [-7.75, 5.37, 30.55], [-10.78, 4.76, 29.39], [-2.26, 6.74, 29.33], [-10.73, 2.06, 29.25], [-7.84, 0.09, 29.29], [-10.04, 0.13, 28.39], [-7.23, 6.09, 28.65], [-9.08, 6.06, 27.46], [-0.75, 0.22, 27.54], [-5.67, 1.05, 26.29], [-7.09, 4.22, 48.48], [-6.45, 2.25, 46.8], [-3.54, 0.18, 46.81], [-11.18, 4.37, 45.93], [-2.8, 6.27, 45.86], [-5.02, 6.24, 45.17], [-2.14, 4.23, 45.15], [-4.94, 3.57, 44.82], [-2.14, 1.58, 44.75], [-5.15, 0.94, 43.84], [-7.99, 2.91, 43.82], [-4.53, 6.83, 43.02], [-1.7, 4.83, 43.01], [-3.86, 4.81, 42.21], [-1.04, 2.82, 42.21], [-3.93, 2.14, 41.52], [-6.75, 4.12, 41.52], [-4.02, 7.49, 40.86], [-6.84, 1.52, 40.86], [-3.38, 5.44, 40.06], [-0.56, 3.46, 40.06], [-2.73, 3.4, 39.26], [-5.54, 5.39, 39.26], [-2.82, 0.8, 38.6], [-5.63, 2.79, 38.6], [-2.91, 6.15, 37.94], [-0.1, 4.16, 37.94], [-2.26, 4.11, 37.14], [-5.07, 6.1, 37.14], [-1.61, 2.06, 36.34], [-4.42, 4.05, 36.34], [-7.32, 3.44, 35.68], [-4.51, 1.45, 35.68], [-1.79, 4.82, 35.02], [-4.6, 6.81, 35.02], [-1.14, 2.77, 34.22], [-3.95, 4.76, 34.22], [-6.12, 4.71, 33.42], [-3.31, 2.72, 33.42], [-6.21, 2.11, 32.76], [-3.4, 0.12, 32.76], [-0.68, 3.39, 32.1], [-3.47, 5.38, 32.12], [-5.58, 5.39, 31.37], [-2.78, 3.41, 31.28], [-4.95, 3.41, 30.4], [-2.13, 1.41, 30.37], [-5.03, 0.76, 29.76], [-7.97, 2.75, 29.54], [-5.12, 6.08, 29.29], [-2.38, 4.05, 29.21], [-4.45, 4.18, 28.42], [-1.52, 2.09, 28.35], [-3.55, 2.51, 27.11], [-6.61, 4.25, 27.51], [-0.88, 6.63, 25.3]], "largest_force_eV_per_A": 0.066}, "notes_on_the_results": {"warnings": ["In the slab of CsPbCl₃, the elements' potentials have shifted from the bulk's by amounts that differ by 0.28 eV, and their mean places its edges.", "CsPbCl₃'s bare levels, and so the dipole, are those of its partly filled plane, and may be far from a real surface's. So may the line-up, where the crystals hardly bond.", "In the slab of RbErO₂, the elements' potentials have shifted from the bulk's by amounts that differ by 0.52 eV, and their mean places its edges.", "Alone, the slab of RbErO₂ has states deep in its gap, as a face that isn't fully reconstructed does. Its bare levels, the dipole and the work may therefore be far from a real surface's, and so may the line-up where the crystals hardly bond.", "The joined cell has rearranged, moving an atom of Cl in CsPbCl₃ by 3.6 Å and an atom of Rb in RbErO₂ by 2.0 Å, and another search could end elsewhere.", "The crystals have begun to react or mix, and the values include that. These atoms have lost at least half of their shortest bonds to their own crystal, and are bonded to the other: 2 Rb of RbErO₂ (from O to Cl).", "Alone, the slab of CsPbCl₃ has rearranged, moving an atom of Cl by 3.4 Å. Its bare levels are that slab's, and the work is measured against it.", "In the joined cell, through much of the slab of CsPbCl₃, some distances between neighbours have changed by about 0.5 Å beyond any strain, so it may no longer have the structure that is named.", "The comparison with measurements had no search of the whole zone, and took every spin–orbit shift from r²SCAN, so it doesn't test how the edges of CsPbCl₃ are found here."]}, "run_times": ["structure search with the learned potential PET-MAD and D3 (162 atoms): 625 s on 16 vCPUs (AMD EPYC).", "r²SCAN+rVV10 potentials and edges of a bulk crystal in our DFT code, 2 runs (4 to 5 atoms): 5 s each on 16 vCPUs (AMD EPYC).", "HSE06 band edges of a bulk crystal in our DFT code (5 atoms): 9 s on 16 vCPUs (AMD EPYC).", "HSE06 band edges of a bulk crystal in our DFT code (4 atoms): 30 s on 16 vCPUs (Intel Xeon).", "r²SCAN+rVV10 relaxation of a slab in our DFT code, 3 runs (50 to 162 atoms): 35 to 1,029 s each on 16 vCPUs (Intel Xeon).", "r²SCAN+rVV10 single point of a slab in our DFT code, 3 runs (50 to 162 atoms): 37 to 333 s each on 16 vCPUs (Intel Xeon).", "HSE06 band edges of CsPbCl₃, at listed points and over the zone, in our DFT code (5 atoms): 10 s on 16 vCPUs (AMD EPYC).", "HSE06 band edges of CsPbCl₃ over the zone, without and with spin–orbit coupling, each started from r²SCAN, in our DFT code (5 atoms): 109 s on 16 vCPUs (Intel Xeon).", "HSE06 band edges of RbErO₂, at listed points and over the zone, in our DFT code (4 atoms): 10 s on 16 vCPUs (AMD EPYC)."]}